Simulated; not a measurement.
{"property": "wetting of a surface by a metal: the energies of its first pseudomorphic layers", "metal": "Al", "substrate": "bare TiN(111), ending in Ti", "series": ["Whole layers on bare TiN(111), ending in Ti, by the metal", "Whole layers of Al, by the substrate"], "slab": "The slab was cut from the bulk crystal, with 7 atomic layers, of which 4 are Ti. The lowest 3 are held at the bulk's places. A held layer of O covers its back. Its cell has 8 atoms. This slab's lowest state is magnetic in r²SCAN+rVV10, and more weakly so in RPBE, which wasn't checked against a measurement.", "method": "Plane-wave PAW DFT, with a dipole correction, a 16×16 k-mesh and 0.15 eV of Gaussian smearing, from which the energies are extrapolated to none. r²SCAN+rVV10 (cutoff 570 eV) chose the structures. PBEsol (510 eV), rev-vdW-DF2 (510 eV) and RPBE (510 eV) relaxed those again wherever they give a value, with no wider search. All are on r²SCAN+rVV10's lattice. In the DFT code each final energy had a search for lower electronic states with collinear spins, which doesn't try every magnetic order. There is no spin–orbit, zero-point or thermal term, and no vibrations were calculated. The free atom is in each method's lowest state, which needn't be the real atom's.", "search": "Each layer has one atom in the face's smallest cell. It was relaxed from several symmetric places on each of the lowest stacks so far. Each method then relaxed the best again from a shifted start with no symmetry, while the other places may be saddles. The face's smallest cell allows nothing with a longer period, such as a slightly denser or looser layer, a dislocation, a ripple, or an alloy or antiferromagnetic order within a layer, any of which could lie lower. The clean face is unreconstructed too, which favours wetting where the real one reconstructs.", "definitions": "A layer's energy is the best stack's with it less the best without it, for each atom, over the unstrained bulk metal. If the first is negative, a whole layer is lower than large islands on this bare surface, so the metal wets it in equilibrium. If it's positive, this pseudomorphic layer alone doesn't wet.", "known_errors": "This method missed our own mark against measurements. In r²SCAN+rVV10 the first layer's sign gave the observed growth in 29 of 35 pairs, and wrongly said 'wets' in 1 and 'does not wet' in 5, while guessing that metals alone are wetted gets 29. Most of the latter misses are cobalt's. Real growth needn't be in equilibrium, and no nitride or carbide was among those pairs. On twelve of their own faces, metals' layers, which should be zero, were within 0.04 eV of it (about 1% of their cohesive energies). The smallest cell can hold a layer that isn't stable. ", "doubts": ["Some of these results are doubtful; see the notes after them."], "layers'_energies_over_the_bulk_metal_eV": {"layer 1": {"r²SCAN+rVV10": -0.93, "PBEsol": -0.9, "rev-vdW-DF2": -0.94, "RPBE": -0.86}, "layer 2": {"r²SCAN+rVV10": -0.04, "PBEsol": -0.06, "rev-vdW-DF2": -0.08, "RPBE": -0.08}, "layer 3": {"r²SCAN+rVV10": 0.04, "PBEsol": 0.02, "rev-vdW-DF2": 0.0, "RPBE": 0.0}}, "agreement_on_the_sign": {"layer 1": "all 4 methods agree", "layer 2": "too close to tell, as a value is within 0.04 eV of zero", "layer 3": "too close to tell, as a value is within 0.04 eV of zero"}, "first_layer's_change_of_the_surface_energy_J_per_m2": {"r²SCAN+rVV10": -1.92, "PBEsol": -1.87, "rev-vdW-DF2": -1.96, "RPBE": -1.77}, "first_layer's_binding_against_free_atoms_eV": {"r²SCAN+rVV10": 4.67, "PBEsol": 4.71, "rev-vdW-DF2": 4.29, "RPBE": 4.01}, "free_atom's_unpaired_electrons": {"r²SCAN+rVV10": 1.0, "PBEsol": 1.0, "rev-vdW-DF2": 1.0, "RPBE": 1.0}, "bulk_metal_cohesive_energy_eV": {"r²SCAN+rVV10": 3.74, "PBEsol": 3.81, "rev-vdW-DF2": 3.35, "RPBE": 3.16}, "in_r²SCAN+rVV10": {"surface_cell_ang": [[2.587, -1.494], [0.0, 2.987]], "bulk_metal": "fcc, with a = 3.990 Å", "principal_strains_of_the_layers_percent": {"against its own fcc (111)": [5.9, 5.9]}, "clean_slab": {"work_function_eV": 4.57}, "with 1 layer": {"neighbours_beneath_from_the_first_layer_up": ["3 Ti at 2.80 Å, and straight above Ti at a depth of 4.59 Å"], "top_layer's_other_places_over_this_one_eV": {"3 Ti at 2.83 Å, and straight above N at a depth of 3.42 Å": 0.1, "1 Ti at 2.69 Å, and straight above Ti at a depth of 2.69 Å": 0.93}, "bader_charges_from_the_first_layer_up_e": [-0.43], "Hirshfeld_moments_from_the_first_layer_up_muB": [0.0], "work_function_eV": 4.09, "atoms_ang": ["O 0.000 0.000 2.000", "Ti 1.725 0.000 2.950", "N 0.862 1.494 4.170", "Ti 0.000 0.000 5.389", "N 1.725 0.000 6.634", "Ti 0.862 1.494 7.857", "N 0.000 0.000 9.074", "Ti 1.725 0.000 10.236", "Al 3.449 -2.987 12.442"]}, "with 2 layers": {"neighbours_beneath_from_the_first_layer_up": ["3 Ti at 2.81 Å, and straight above Ti at a depth of 4.59 Å", "3 Al at 2.84 Å, and straight above Ti at a depth of 4.48 Å"], "bader_charges_from_the_first_layer_up_e": [-0.45, 0.03], "Hirshfeld_moments_from_the_first_layer_up_muB": [0.0, 0.0], "work_function_eV": 4.43, "atoms_ang": ["O 0.000 0.000 2.000", "Ti 1.725 0.000 2.950", "N 0.862 1.494 4.170", "Ti 0.000 0.000 5.389", "N 1.725 0.000 6.630", "Ti 0.862 1.494 7.857", "N 0.000 0.000 9.078", "Ti 1.725 0.000 10.227", "Al 3.449 -2.987 12.447", "Al 4.312 -4.481 14.709"]}, "with 3 layers": {"neighbours_beneath_from_the_first_layer_up": ["3 Ti at 2.81 Å, and straight above Ti at a depth of 4.58 Å", "3 Al at 2.83 Å, and straight above N at a depth of 5.60 Å", "3 Al at 2.83 Å, and straight above Ti at a depth of 6.70 Å"], "bader_charges_from_the_first_layer_up_e": [-0.36, 0.0, -0.04], "Hirshfeld_moments_from_the_first_layer_up_muB": [0.0, 0.0, 0.0], "work_function_eV": 4.2, "atoms_ang": ["O 0.000 0.000 2.000", "Ti 1.725 0.000 2.950", "N 0.862 1.494 4.170", "Ti 0.000 0.000 5.389", "N 1.725 0.000 6.630", "Ti 0.862 1.494 7.861", "N 0.000 0.000 9.082", "Ti 1.725 0.000 10.226", "Al 3.449 -2.987 12.441", "Al 5.174 -5.974 14.683", "Al 6.899 -8.961 16.931"]}}, "notes_on_the_results": {"doubts": ["The clean slab is magnetic in r²SCAN+rVV10, PBEsol, rev-vdW-DF2 and RPBE, which may be an artefact, and the energies there include whatever of that magnetism the metal quenches."]}, "run_times": ["r²SCAN+rVV10 relaxation of a clean slab (8 atoms): 151 s on 16 vCPUs (AMD EPYC).", "r²SCAN+rVV10 relaxation of whole layers, with the search for lower states, in the DFT code, 22 runs (9 to 11 atoms): 94 to 280 s each on 8 vCPUs (AMD EPYC).", "r²SCAN+rVV10 relaxation of whole layers from a shifted start, with no symmetry, in the DFT code, 3 runs (9 to 11 atoms): 67 to 82 s each on 8 vCPUs (AMD EPYC).", "PBEsol relaxation of a clean slab (8 atoms): 11 s on 16 vCPUs (AMD EPYC).", "PBEsol relaxation of whole layers, with the search for lower states, in the DFT code, 3 runs (9 to 11 atoms): 40 to 69 s each on 8 vCPUs (AMD EPYC).", "PBEsol relaxation of whole layers from a shifted start, with no symmetry, in the DFT code, 3 runs (9 to 11 atoms): 45 to 56 s each on 8 vCPUs (AMD EPYC).", "rev-vdW-DF2 relaxation of a clean slab (8 atoms): 10 s on 16 vCPUs (AMD EPYC).", "rev-vdW-DF2 relaxation of whole layers, with the search for lower states, in the DFT code, 3 runs (9 to 11 atoms): 38 to 70 s each on 8 vCPUs (AMD EPYC).", "rev-vdW-DF2 relaxation of whole layers from a shifted start, with no symmetry, in the DFT code, 3 runs (9 to 11 atoms): 41 to 51 s each on 8 vCPUs (AMD EPYC).", "RPBE relaxation of a clean slab (8 atoms): 12 s on 16 vCPUs (AMD EPYC).", "RPBE relaxation of whole layers, with the search for lower states, in the DFT code, 3 runs (9 to 11 atoms): 39 to 74 s each on 8 vCPUs (AMD EPYC).", "RPBE relaxation of whole layers from a shifted start, with no symmetry, in the DFT code, 3 runs (9 to 11 atoms): 36 to 49 s each on 8 vCPUs (AMD EPYC).", "r²SCAN+rVV10 single point of a clean slab, with the search for lower states, in the DFT code (8 atoms): 94 s on 16 vCPUs (AMD EPYC).", "r²SCAN+rVV10 states of a free atom in the DFT code (1 atoms): 332 s on 8 vCPUs (AMD EPYC).", "r²SCAN+rVV10 relaxation of a bulk metal in the DFT code (1 atoms): 8 s on 8 vCPUs (AMD EPYC).", "PBEsol single point of a clean slab, with the search for lower states, in the DFT code (8 atoms): 49 s on 16 vCPUs (AMD EPYC).", "PBEsol states of a free atom in the DFT code (1 atoms): 78 s on 8 vCPUs (AMD EPYC).", "PBEsol relaxation of a bulk metal in the DFT code (1 atoms): 6 s on 8 vCPUs (AMD EPYC).", "rev-vdW-DF2 single point of a clean slab, with the search for lower states, in the DFT code (8 atoms): 74 s on 16 vCPUs (AMD EPYC).", "rev-vdW-DF2 states of a free atom in the DFT code (1 atoms): 164 s on 8 vCPUs (AMD EPYC).", "rev-vdW-DF2 relaxation of a bulk metal in the DFT code (1 atoms): 9 s on 8 vCPUs (AMD EPYC).", "RPBE single point of a clean slab, with the search for lower states, in the DFT code (8 atoms): 52 s on 16 vCPUs (AMD EPYC).", "RPBE states of a free atom in the DFT code (1 atoms): 42 s on 8 vCPUs (AMD EPYC).", "RPBE relaxation of a bulk metal in the DFT code (1 atoms): 9 s on 8 vCPUs (AMD EPYC)."]}